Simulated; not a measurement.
{"series": "Ordered monolayers: R–NH₂ → RNH₂*; bare RuO₂(110); 3.40 molecules per nm²", "what_changes": "the tail", "about": "These values are gathered from the members' own records, and the series may have further members that aren't given here. A pair of members is compared in the methods that have both. The methods disagree on it if two put it in opposite orders, each by more than any stated margin, and it's otherwise too close to tell if one is within that margin. Signs are counted likewise. A percentage is null where the mean size is within the margin. Agreement between methods doesn't show that they're right.", "quantities": [{"quantity": "the energy of the equation, per molecule, in eV", "methods_and_checks": ["Plane-wave PAW DFT in VASP 6.6.1, at 0 K with no vibrations. rev-vdW-DF2 relaxed the structures, and r²SCAN+rVV10, optB88-vdW and BEEF-vdW are single points on those. These calculations missed our marks against measured monolayers, as their changes of work function are off by 69 to 87%, mostly too negative, and their energies are unchecked. A second, harder search of 55 random layers found a packing over 0.1 eV lower for 3 of them, by up to 0.3 eV (16%). It moved their changes of work function, which depend strongly on the packing, by about 0.14 eV (12%) on average, and by up to 1.6 eV."], "members": [{"member": "R = butyl", "note": "A run with spin in rev-vdW-DF2, on the relaxations' k-points, kept 1.7 μB a cell, which the values leave out.", "rev-vdW-DF2": -2.17, "r²SCAN+rVV10": -2.28, "optB88-vdW": -2.35, "BEEF-vdW": -1.69}, {"member": "R = phenyl", "note": "A run with spin in rev-vdW-DF2, on the relaxations' k-points, kept 1.8 μB a cell, which the values leave out.", "rev-vdW-DF2": -2.06, "r²SCAN+rVV10": -2.2, "optB88-vdW": -2.26, "BEEF-vdW": -1.51}, {"member": "R = octyl", "note": "A run with spin in rev-vdW-DF2, on the relaxations' k-points, kept 1.6 μB a cell, which the values leave out.", "rev-vdW-DF2": -2.48, "r²SCAN+rVV10": -2.61, "optB88-vdW": -2.81, "BEEF-vdW": -1.86}, {"member": "R = 1H,1H,2H,2H-perfluorodecyl", "note": "A run with spin in rev-vdW-DF2, on the relaxations' k-points, kept 1.7 μB a cell, which the values leave out.", "rev-vdW-DF2": -2.52, "r²SCAN+rVV10": -2.81, "optB88-vdW": -3.05, "BEEF-vdW": -2.25}, {"member": "R = dodecyl", "note": "A run with spin in rev-vdW-DF2, on the relaxations' k-points, kept 1.6 μB a cell, which the values leave out.", "rev-vdW-DF2": -2.82, "r²SCAN+rVV10": -2.97, "optB88-vdW": -3.3, "BEEF-vdW": -2.11}, {"member": "R = octadecyl", "note": "A run with spin in rev-vdW-DF2, on the relaxations' k-points, kept 1.6 μB a cell, which the values leave out.", "rev-vdW-DF2": -3.35, "r²SCAN+rVV10": -3.51, "optB88-vdW": -4.04, "BEEF-vdW": -2.5}], "agreement": {"margin": 0.1, "all methods": {"on_each_member's_sign": {"agree": 6, "disagree": 0}, "on_each_pair's_order": {"agree": 12, "disagree": 1, "too_close_to_tell": 2}}, "r²SCAN+rVV10 against rev-vdW-DF2": {"on_each_member's_sign": {"agree": 6, "disagree": 0}, "on_each_pair's_order": {"agree": 13, "disagree": 0, "too_close_to_tell": 2}, "mean_difference": -0.163, "mean_absolute_difference_as_percent_of_the_mean_size": 6.4, "mean_absolute_difference_in_changes_between_members_as_percent_of_their_mean_size": 11.8}, "optB88-vdW against rev-vdW-DF2": {"on_each_member's_sign": {"agree": 6, "disagree": 0}, "on_each_pair's_order": {"agree": 13, "disagree": 0, "too_close_to_tell": 2}, "mean_difference": -0.402, "mean_absolute_difference_as_percent_of_the_mean_size": 15.6, "mean_absolute_difference_in_changes_between_members_as_percent_of_their_mean_size": 43.7}, "BEEF-vdW against rev-vdW-DF2": {"on_each_member's_sign": {"agree": 6, "disagree": 0}, "on_each_pair's_order": {"agree": 13, "disagree": 1, "too_close_to_tell": 1}, "mean_difference": 0.58, "mean_absolute_difference_as_percent_of_the_mean_size": 22.6, "mean_absolute_difference_in_changes_between_members_as_percent_of_their_mean_size": 43.4}}}, {"quantity": "the change of work function, in eV", "methods_and_checks": ["Plane-wave PAW DFT in VASP 6.6.1, at 0 K with no vibrations. rev-vdW-DF2 relaxed the structures, and r²SCAN+rVV10, optB88-vdW and BEEF-vdW are single points on those. These calculations missed our marks against measured monolayers, as their changes of work function are off by 69 to 87%, mostly too negative, and their energies are unchecked. A second, harder search of 55 random layers found a packing over 0.1 eV lower for 3 of them, by up to 0.3 eV (16%). It moved their changes of work function, which depend strongly on the packing, by about 0.14 eV (12%) on average, and by up to 1.6 eV."], "members": [{"member": "R = butyl", "note": "A run with spin in rev-vdW-DF2, on the relaxations' k-points, kept 1.7 μB a cell, which the values leave out.", "rev-vdW-DF2": -1.99, "r²SCAN+rVV10": -1.95, "optB88-vdW": -1.98, "BEEF-vdW": -1.94}, {"member": "R = phenyl", "note": "A run with spin in rev-vdW-DF2, on the relaxations' k-points, kept 1.8 μB a cell, which the values leave out.", "rev-vdW-DF2": -1.77, "r²SCAN+rVV10": -1.71, "optB88-vdW": -1.77, "BEEF-vdW": -1.72}, {"member": "R = octyl", "note": "A run with spin in rev-vdW-DF2, on the relaxations' k-points, kept 1.6 μB a cell, which the values leave out.", "rev-vdW-DF2": -1.9, "r²SCAN+rVV10": -1.85, "optB88-vdW": -1.89, "BEEF-vdW": -1.86}, {"member": "R = 1H,1H,2H,2H-perfluorodecyl", "note": "A run with spin in rev-vdW-DF2, on the relaxations' k-points, kept 1.7 μB a cell, which the values leave out.", "rev-vdW-DF2": -0.87, "r²SCAN+rVV10": -0.81, "optB88-vdW": -0.85, "BEEF-vdW": -0.8}, {"member": "R = dodecyl", "note": "A run with spin in rev-vdW-DF2, on the relaxations' k-points, kept 1.6 μB a cell, which the values leave out.", "rev-vdW-DF2": -1.91, "r²SCAN+rVV10": -1.85, "optB88-vdW": -1.9, "BEEF-vdW": -1.87}, {"member": "R = octadecyl", "note": "A run with spin in rev-vdW-DF2, on the relaxations' k-points, kept 1.6 μB a cell, which the values leave out.", "rev-vdW-DF2": -1.92, "r²SCAN+rVV10": -1.87, "optB88-vdW": -1.91, "BEEF-vdW": -1.87}], "agreement": {"margin": 0.3, "all methods": {"on_each_member's_sign": {"agree": 6, "disagree": 0}, "on_each_pair's_order": {"agree": 5, "disagree": 0, "too_close_to_tell": 10}}, "r²SCAN+rVV10 against rev-vdW-DF2": {"on_each_member's_sign": {"agree": 6, "disagree": 0}, "on_each_pair's_order": {"agree": 5, "disagree": 0, "too_close_to_tell": 10}, "mean_difference": 0.0533, "mean_absolute_difference_as_percent_of_the_mean_size": 3.1, "mean_absolute_difference_in_changes_between_members_as_percent_of_their_mean_size": 2.3}, "optB88-vdW against rev-vdW-DF2": {"on_each_member's_sign": {"agree": 6, "disagree": 0}, "on_each_pair's_order": {"agree": 5, "disagree": 0, "too_close_to_tell": 10}, "mean_difference": 0.01, "mean_absolute_difference_as_percent_of_the_mean_size": 0.6, "mean_absolute_difference_in_changes_between_members_as_percent_of_their_mean_size": 1.7}, "BEEF-vdW against rev-vdW-DF2": {"on_each_member's_sign": {"agree": 6, "disagree": 0}, "on_each_pair's_order": {"agree": 5, "disagree": 0, "too_close_to_tell": 10}, "mean_difference": 0.05, "mean_absolute_difference_as_percent_of_the_mean_size": 2.9, "mean_absolute_difference_in_changes_between_members_as_percent_of_their_mean_size": 3.0}}}]}